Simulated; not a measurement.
{"material": "I4/mcm Hf₂Ge(112) on P4/ncc Sr₃SiO₅(110)", "family": "metals on semiconductors and insulators", "design": {"substrate": "Sr3SiO5", "film": "Hf2Ge", "fit": 1}, "method": "One abrupt interface between two stoichiometric slabs in vacuum, at 0 K, with the film strained to the substrate. Indices are on the axes of each space group's standard setting. Each crystal was relaxed beforehand in r²SCAN+rVV10 in VASP. The learned potential PET-MAD ranked its faces and endings, and with D3 chose the arrangement, and but for magnetic metals and some other magnets set the film's thinning and inner displacements and each slab's far face, which DFT holds as they are. r²SCAN+rVV10 in our DFT code (PAW, 480 eV, dipole correction) relaxed up to 6 Å on each side of the interface, and the same atoms of each slab alone, for up to three pairs of endings. The values are those of the pair with the highest work of separation less the cost of its two cuts, which is the potential's less what the bare slabs gain in DFT. Band edges are those of the unstrained bulk crystals in HSE06, plus any spin–orbit shift from r²SCAN in VASP, lined up by the atoms' potentials in each slab's middle, and followed to the interface along any field there.", "check_against_measurements": {"summary": "The barriers were compared with published measurements on 249 pairs, whatever face was measured and with a pair's two barriers related by its measured gap, and were 0.45 eV off for electrons and 0.53 for holes (root mean square), with the largest misses on wide gaps. Their differences between two substrates under one metal beat predicting none, though for electrons only narrowly without the gaps of over 5 eV, but those between two metals on one substrate didn't: they were 0.44 eV off against 0.38, though 70% of those measured at 0.2 eV or more had the right sign. The works were compared with those of 62 pairs, mostly from liquid drops on ceramics or glass and then raised by 28% (the median by which the solid metals' calculated surface energies exceed their liquids' measured surface tensions), and were 0.76 J/m² too high on average, most of all on nitrides, SiC and diamond, and their differences were worse than predicting none (1.04 against 0.54 J/m²). The dipole is unchecked. Where two metals' barriers were calculated to differ by 0.65 eV or more, the measured difference was typically a third of that, so a ranking of metals is the calculation's, and may not hold in real contacts. The 25 electron barriers that were calculated at 0.6 eV or less, with 1.5 eV or more for holes, were 0.5 eV too low on average. About a fifth of the library was added after this comparison: most of its magnets, ordered alloys and semimetals, every crystal of over 24 atoms, and those with Pr, Nd or a noble gas. Eleven electron barriers with those metals, seven of them Cr's, were then 0.77 eV off, or 0.43 without Cr on BN, which was 2.2 eV too low. Three more were stopped unfinished.", "properties": {"electron barrier": {"bar": "missed, with an error in a change of substrate of 0.63 eV, against a bar of 0.40 and 1.31 for predicting no change", "least_change_taken_as_resolved": "0.65 eV"}, "hole barrier": {"bar": "missed, with an error in a change of substrate of 0.80 eV, against a bar of 0.40 and 1.71 for predicting no change", "least_change_taken_as_resolved": "0.8 eV"}}, "failed": {"a barrier's change between two metals on one substrate": "an error of 0.44 eV, against a bar of 0.40 and 0.38 for predicting no change", "work of separation": "an error in a change of 1.04 J/m², against a bar of 0.45 and 0.54 for predicting no change"}}, "known_limit": "Against measurements of liquid metals on crystals with a gap, this method's works of separation did worse than predicting no change. They are those of ideal, clean faces, and can be many times the measured ones, above all on diamond, SiC and nitrides.", "warnings": ["Only those faces of Sr₃SiO₅ that have small cells were tried, so it may have one of lower energy.", "Nothing tests how far the two crystals would react in time, or whether this interface could be grown. Other faces, endings or oxygen contents can give very different values."], "caution": "Some of these results are doubtful; see the notes after them.", "substrate": {"formula": "Sr3SiO5", "space_group": "P4/ncc", "lattice_lengths_A": [6.902, 6.902, 10.787], "face": "(110)", "cells_in_the_ending": 1, "outer_planes_before_relaxing": "Sr₂O₂, Sr₂ at 0.6 Å, O₄ at 1.2 Å, Sr₄Si₄O₄ at 2.4 Å (the cut goes through a plane of Sr₄O₄, and leaves it partly filled, with Sr₂O₂)", "on_the_relaxed_bare_face": "each element's outermost atom lies at a depth of 0.0 Å for O, 0.2 Å for Sr and 2.3 Å for Si", "hse06_gap_eV": 5.61, "r2scan_rvv10_gap_without_spin_orbit_coupling_eV": 4.64, "spin_orbit_coupling_included": true, "bare_ionisation_energy_eV": 4.77, "bare_electron_affinity_eV": -0.84}, "film": {"formula": "Hf2Ge", "space_group": "I4/mcm", "lattice_lengths_A": [6.576, 6.576, 5.258], "face": "(112)", "cells_in_the_ending": 1, "outer_planes_before_relaxing": "Hf, Hf₂Ge₂ at 0.7 Å, Hf at 1.4 Å, Hf at 2.3 Å", "on_the_relaxed_bare_face": "each element's outermost atom lies at a depth of 0.0 Å for Hf and 0.2 Å for Ge", "note": "The lattice lengths are the unstrained crystal's, and the bare levels the strained film's.", "bare_work_function_eV": 3.7}, "fit": "2 cells of Hf₂Ge(112) on 1 of Sr₃SiO₅(110), with [1-10] along [1-10], in 105.3 Å² and 216 atoms; the film is strained by +5.0% and +1.0% in the plane and −1.4% along its normal", "values": {"electron_barrier_eV": 1.89, "hole_barrier_eV": 3.73, "work_of_separation_J_per_m2": 1.74, "shortest_distance_across_A": 2.08, "interface_dipole_eV": 2.66}, "standard_errors": {"work_of_separation_J_per_m2": 0.05, "electron_barrier_eV": 0.07, "hole_barrier_eV": 0.07, "interface_dipole_eV": 0.24, "shortest_distance_across_A": 0.05}, "definitions": {"electron_barrier_eV": "The substrate's conduction edge less the Fermi level.", "hole_barrier_eV": "The Fermi level less the substrate's valence edge.", "work_of_separation_J_per_m2": "The energy to part the interface into two relaxed slabs, with the film still strained.", "shortest_distance_across_A": "The shortest distance between an atom of the substrate and one of the film.", "interface_dipole_eV": "How far joining raises the film's levels against the substrate's, from where a common vacuum level puts them.", "standard_errors": "Rough allowances for tied endings, a field in a slab, charge in r²SCAN's bands or a semimetal's gap on the k-mesh. They aren't statistical, and leave out the method's own error."}, "search": ["the learned potential PET-MAD, with D3's dispersion, relaxed 96 placings of 6 pairs of endings, and has a work of separation of 1.68 J/m² for this one", "Sr₃SiO₅ ends, before relaxing and in one cell of its face, in Sr₂O₂, Sr₂ at 0.6 Å, O₄ at 1.2 Å, Sr₄Si₄O₄ at 2.4 Å (the cut goes through a plane of Sr₄O₄, and leaves it partly filled, with Sr₂O₂)", "Hf₂Ge ends, before relaxing and in one cell of its face, in Hf, Hf₂Ge₂ at 0.7 Å, Hf at 1.4 Å, Hf at 2.3 Å"], "other_endings": ["in the same DFT with Hf₂Ge ending in Hf, Hf at 0.9 Å, Hf₂Ge₂ at 1.6 Å, Hf at 2.3 Å, which ranks 0.02 J/m² behind: electron barrier 1.97 eV, hole barrier 3.64 eV, dipole +2.18 eV and work of separation 1.84 J/m², with a bare work function of 3.32 eV for Hf₂Ge and Hf–O nearest across (its joined cell's furthest atom, of O, moved 1.18 Å)", "in the same DFT with Sr₃SiO₅ ending in Sr, Sr₂O₂ at 0.6 Å, Sr at 1.3 Å, O₄ at 1.8 Å (the cut goes through a plane of Sr₂, and leaves it partly filled, with Sr) and Hf₂Ge ending in Hf, Hf at 0.9 Å, Hf₂Ge₂ at 1.6 Å, Hf at 2.3 Å, which ranks 0.08 J/m² behind: electron barrier 2.03 eV, hole barrier 3.59 eV, dipole +2.96 eV and work of separation 1.79 J/m², with a bare ionisation energy of 3.95 eV for Sr₃SiO₅, a bare work function of 3.32 eV for Hf₂Ge and Hf–O nearest across (its joined cell's furthest atom, of O, moved 1.21 Å; less sure, for a field in a slab, states deep in a bare slab's gap and a rearranged joined cell)", "another pair of endings ties with the first, in this ranking or in the potential's alone, so its values could have come first"], "bonding": "shortest distance across 2.08 Å (Hf–O, the film's atom first); contacts within 1.17 times their covalent radii and 0.7 Å of both atoms' shortest: Hf–O 4.7 per nm² at 2.08–2.18 Å, Ge–Sr 5.7 per nm² at 3.08–3.42 Å, Hf–Sr 2.8 per nm² at 3.51–3.85 Å", "structure": {"cell_A": [[9.762, 0.0, 0.0], [0.0, 10.787, 0.0], [0.0, 0.0, 46.08]], "symbols": "Sr Sr O O Sr Sr O O O O O O O O Sr Sr Sr Sr Si Si Si Si O O O O O O O O Sr Sr Sr Sr Sr Sr O O O O Sr Sr O O O O O O O O Sr Sr Sr Sr Si Si Si Si O O O O O O O O Sr Sr Sr Sr Sr Sr O O O O Sr Sr O O O O O O O O Sr Sr Sr Sr Si Si Si Si O O O O O O O O Sr Sr Sr Sr Sr Sr O O O O Sr Sr O O O O O O O O Sr Sr Sr Sr Si Si Si Si O O O O O O O O Sr Sr Sr Sr O O Hf Hf Hf Ge Ge Hf Hf Hf Hf Ge Ge Hf Hf Hf Hf Ge Ge Hf Hf Hf Hf Ge Ge Hf Hf Hf Hf Ge Ge Hf Hf Hf Hf Ge Ge Hf Hf Hf Hf Ge Ge Hf Hf Hf Hf Ge Ge Hf Hf Hf Hf Ge Ge Hf Hf Hf Hf Ge Ge Hf Hf Hf Hf Ge Ge Hf Hf Hf Hf Ge Ge Hf", "substrate_atoms": 144, "positions_from_the_learned_potential_A": [[7.37, 10.73, 6.7], [7.28, 5.26, 6.71], [6.82, 2.92, 6.53], [7.82, 8.4, 6.52], [4.75, 2.41, 7.03], [0.11, 7.84, 7.03], [9.66, 4.8, 7.35], [5.17, 6.29, 7.53], [4.97, 10.26, 7.33], [9.49, 0.91, 7.55], [3.81, 4.11, 8.56], [8.55, 6.54, 8.92], [6.09, 1.14, 8.96], [1.08, 9.51, 8.57], [1.77, 2.73, 8.91], [3.11, 8.11, 8.91], [7.97, 2.67, 8.77], [6.67, 8.08, 8.73], [4.85, 0.07, 8.83], [9.75, 10.72, 8.81], [0.02, 5.46, 8.82], [4.9, 5.32, 8.8], [1.35, 6.38, 9.05], [6.3, 4.52, 9.15], [8.35, 9.92, 9.16], [3.52, 1.0, 9.07], [4.49, 6.31, 10.05], [9.68, 4.29, 9.95], [0.39, 0.93, 10.06], [4.95, 9.66, 9.93], [9.72, 8.13, 10.62], [4.92, 2.74, 10.62], [2.45, 0.07, 11.27], [7.27, 10.76, 11.25], [7.37, 5.36, 11.25], [2.43, 5.47, 11.27], [2.43, 2.98, 11.25], [7.24, 7.84, 11.28], [7.4, 2.45, 11.29], [2.45, 8.37, 11.25], [0.0, 2.7, 11.88], [4.88, 8.09, 11.88], [5.13, 4.4, 12.42], [0.25, 6.39, 12.42], [9.51, 9.79, 12.42], [4.63, 0.99, 12.42], [8.49, 4.4, 13.45], [3.61, 6.39, 13.45], [1.27, 0.99, 13.45], [6.15, 9.79, 13.45], [6.69, 2.7, 13.69], [7.95, 8.09, 13.69], [3.07, 2.7, 13.69], [1.81, 8.09, 13.69], [0.0, 0.0, 13.69], [4.88, 0.0, 13.69], [4.88, 5.39, 13.69], [0.0, 5.39, 13.69], [6.15, 6.39, 13.94], [1.27, 4.4, 13.94], [3.61, 9.79, 13.94], [8.49, 0.99, 13.94], [9.51, 6.39, 14.97], [4.63, 4.4, 14.97], [5.13, 0.99, 14.97], [0.25, 9.79, 14.97], [4.88, 8.09, 15.5], [0.0, 2.7, 15.5], [7.32, 0.08, 16.13], [2.44, 10.71, 16.13], [2.44, 5.32, 16.13], [7.32, 5.47, 16.13], [7.32, 2.98, 16.13], [2.44, 7.81, 16.13], [2.44, 2.42, 16.13], [7.32, 8.37, 16.13], [4.88, 2.7, 16.77], [0.0, 8.09, 16.77], [0.25, 4.4, 17.3], [5.13, 6.39, 17.3], [4.63, 9.79, 17.3], [9.51, 0.99, 17.3], [3.61, 4.4, 18.33], [8.49, 6.39, 18.33], [6.15, 0.99, 18.33], [1.27, 9.79, 18.33], [1.81, 2.7, 18.57], [3.07, 8.09, 18.57], [7.95, 2.7, 18.57], [6.69, 8.09, 18.57], [4.88, 0.0, 18.57], [0.0, 0.0, 18.57], [0.0, 5.39, 18.57], [4.88, 5.39, 18.57], [1.27, 6.39, 18.82], [6.15, 4.4, 18.82], [8.49, 9.79, 18.82], [3.61, 0.99, 18.82], [4.63, 6.39, 19.85], [9.51, 4.4, 19.85], [0.25, 0.99, 19.85], [5.13, 9.79, 19.85], [9.73, 8.06, 20.35], [4.9, 2.71, 20.39], [2.38, 0.05, 20.94], [7.31, 10.75, 21.05], [7.33, 5.31, 20.95], [2.5, 5.39, 20.99], [2.51, 2.86, 21.1], [7.34, 7.75, 21.11], [7.25, 2.49, 21.02], [2.47, 8.42, 21.1], [9.72, 2.68, 21.61], [4.92, 8.05, 21.64], [5.15, 4.68, 22.15], [0.32, 6.25, 22.04], [9.53, 9.85, 22.0], [4.9, 1.07, 22.57], [8.47, 4.41, 23.21], [3.58, 6.53, 23.46], [1.22, 0.91, 23.39], [6.11, 9.54, 23.34], [6.57, 2.81, 23.41], [8.01, 7.94, 23.56], [3.01, 2.52, 23.48], [1.7, 8.1, 23.38], [9.62, 10.76, 23.35], [5.14, 10.78, 23.79], [4.82, 5.43, 23.58], [0.05, 5.33, 23.36], [6.09, 6.37, 24.05], [1.21, 4.18, 23.6], [3.71, 10.06, 24.16], [8.44, 1.1, 23.39], [0.12, 6.41, 24.56], [4.36, 4.22, 24.55], [5.82, 0.81, 25.05], [9.73, 9.63, 24.51], [4.92, 8.17, 25.25], [9.47, 2.69, 25.05], [1.89, 10.47, 25.82], [2.22, 5.28, 25.64], [2.06, 7.77, 26.44], [1.93, 2.26, 26.38], [1.94, 2.54, 39.56], [8.44, 1.14, 39.01], [5.19, 1.14, 39.01], [9.29, 3.81, 39.23], [4.34, 3.81, 39.23], [1.93, 5.27, 38.3], [6.81, 3.7, 37.77], [3.41, 2.37, 36.85], [0.45, 2.37, 36.85], [4.38, 5.04, 36.85], [9.25, 5.04, 36.85], [6.81, 1.1, 36.24], [1.93, 5.01, 35.25], [8.3, 3.71, 34.6], [5.33, 3.7, 34.6], [9.25, 1.01, 34.6], [4.38, 1.01, 34.6], [1.93, 2.42, 33.9], [6.82, 0.91, 33.04], [3.42, 5.01, 32.34], [0.45, 5.01, 32.35], [4.37, 2.32, 32.34], [9.26, 2.31, 32.34], [6.82, 3.71, 31.67], [1.96, 2.25, 30.75], [8.27, 0.94, 30.09], [5.33, 0.95, 30.06], [9.24, 3.65, 30.09], [4.41, 3.65, 30.08], [1.95, 5.02, 29.38], [6.84, 3.44, 28.56], [3.47, 2.25, 27.84], [0.51, 2.17, 28.03], [4.44, 5.0, 27.78], [9.32, 4.89, 27.66], [6.58, 0.8, 27.02], [1.94, 7.94, 39.56], [8.44, 6.54, 39.01], [5.19, 6.53, 39.01], [9.29, 9.2, 39.23], [4.34, 9.2, 39.23], [1.93, 10.66, 38.3], [6.81, 9.1, 37.77], [3.41, 7.76, 36.85], [0.45, 7.76, 36.85], [4.38, 10.43, 36.85], [9.25, 10.44, 36.85], [6.81, 6.49, 36.24], [1.93, 10.4, 35.25], [8.3, 9.1, 34.6], [5.33, 9.09, 34.6], [9.25, 6.4, 34.6], [4.38, 6.4, 34.6], [1.93, 7.81, 33.9], [6.82, 6.31, 33.04], [3.42, 10.41, 32.34], [0.45, 10.4, 32.35], [4.37, 7.71, 32.34], [9.26, 7.71, 32.34], [6.82, 9.11, 31.67], [1.91, 7.64, 30.74], [8.32, 6.33, 30.05], [5.38, 6.33, 30.12], [9.22, 9.05, 30.05], [4.4, 9.06, 30.12], [1.9, 10.43, 29.42], [6.81, 8.83, 28.56], [3.39, 7.59, 28.03], [0.39, 7.64, 27.79], [4.31, 10.31, 27.8], [9.13, 10.42, 27.7], [6.89, 6.18, 27.34]], "relaxed_positions_A": [[7.37, 10.73, 6.7], [7.28, 5.26, 6.71], [6.82, 2.92, 6.53], [7.82, 8.4, 6.52], [4.75, 2.41, 7.03], [0.11, 7.84, 7.03], [9.66, 4.8, 7.35], [5.17, 6.29, 7.53], [4.97, 10.26, 7.33], [9.49, 0.91, 7.55], [3.81, 4.11, 8.56], [8.55, 6.54, 8.92], [6.09, 1.14, 8.96], [1.08, 9.51, 8.57], [1.77, 2.73, 8.91], [3.11, 8.11, 8.91], [7.97, 2.67, 8.77], [6.67, 8.08, 8.73], [4.85, 0.07, 8.83], [9.75, 10.72, 8.81], [0.02, 5.46, 8.82], [4.9, 5.32, 8.8], [1.35, 6.38, 9.05], [6.3, 4.52, 9.15], [8.35, 9.92, 9.16], [3.52, 1.0, 9.07], [4.49, 6.31, 10.05], [9.68, 4.29, 9.95], [0.39, 0.93, 10.06], [4.95, 9.66, 9.93], [9.72, 8.13, 10.62], [4.92, 2.74, 10.62], [2.45, 0.07, 11.27], [7.27, 10.76, 11.25], [7.37, 5.36, 11.25], [2.43, 5.47, 11.27], [2.43, 2.98, 11.25], [7.24, 7.84, 11.28], [7.4, 2.45, 11.29], [2.45, 8.37, 11.25], [0.0, 2.7, 11.88], [4.88, 8.09, 11.88], [5.13, 4.4, 12.42], [0.25, 6.39, 12.42], [9.51, 9.79, 12.42], [4.63, 0.99, 12.42], [8.49, 4.4, 13.45], [3.61, 6.39, 13.45], [1.27, 0.99, 13.45], [6.15, 9.79, 13.45], [6.69, 2.7, 13.69], [7.95, 8.09, 13.69], [3.07, 2.7, 13.69], [1.81, 8.09, 13.69], [0.0, 0.0, 13.69], [4.88, 0.0, 13.69], [4.88, 5.39, 13.69], [0.0, 5.39, 13.69], [6.15, 6.39, 13.94], [1.27, 4.4, 13.94], [3.61, 9.79, 13.94], [8.49, 0.99, 13.94], [9.51, 6.39, 14.97], [4.63, 4.4, 14.97], [5.13, 0.99, 14.97], [0.25, 9.79, 14.97], [4.88, 8.09, 15.5], [0.0, 2.7, 15.5], [7.32, 0.08, 16.13], [2.44, 10.71, 16.13], [2.44, 5.32, 16.13], [7.32, 5.47, 16.13], [7.32, 2.98, 16.13], [2.44, 7.81, 16.13], [2.44, 2.42, 16.13], [7.32, 8.37, 16.13], [4.88, 2.7, 16.77], [0.0, 8.09, 16.77], [0.25, 4.4, 17.3], [5.13, 6.39, 17.3], [4.63, 9.79, 17.3], [9.51, 0.99, 17.3], [3.61, 4.4, 18.33], [8.49, 6.39, 18.33], [6.15, 0.99, 18.33], [1.27, 9.79, 18.33], [1.81, 2.7, 18.57], [3.07, 8.09, 18.57], [7.95, 2.7, 18.57], [6.69, 8.09, 18.57], [4.88, 0.0, 18.57], [0.0, 0.0, 18.57], [0.0, 5.39, 18.57], [4.88, 5.39, 18.57], [1.27, 6.39, 18.82], [6.15, 4.4, 18.82], [8.49, 9.79, 18.82], [3.61, 0.99, 18.82], [4.63, 6.39, 19.85], [9.51, 4.4, 19.85], [0.25, 0.99, 19.85], [5.13, 9.79, 19.85], [9.72, 8.06, 20.36], [4.91, 2.7, 20.41], [2.39, 0.08, 20.97], [7.3, 10.73, 21.09], [7.32, 5.31, 21.01], [2.49, 5.4, 21.0], [2.49, 2.86, 21.05], [7.34, 7.77, 21.05], [7.27, 2.49, 21.01], [2.46, 8.41, 21.06], [9.71, 2.68, 21.63], [4.93, 8.04, 21.66], [5.08, 4.58, 22.08], [0.31, 6.26, 22.02], [9.48, 9.84, 22.0], [4.88, 1.08, 22.54], [8.46, 4.43, 23.22], [3.49, 6.45, 23.35], [1.28, 0.87, 23.26], [6.15, 9.59, 23.25], [6.54, 2.8, 23.49], [8.03, 7.98, 23.62], [3.01, 2.55, 23.46], [1.72, 8.11, 23.36], [9.66, 10.77, 23.34], [5.13, 10.76, 23.74], [4.79, 5.41, 23.48], [0.05, 5.35, 23.36], [6.03, 6.44, 23.79], [1.19, 4.17, 23.59], [3.73, 9.97, 24.08], [8.49, 1.13, 23.42], [0.14, 6.42, 24.55], [4.41, 4.24, 24.53], [5.79, 0.79, 25.02], [9.81, 9.65, 24.5], [4.97, 8.15, 25.24], [9.42, 2.77, 25.11], [1.94, 10.46, 25.8], [2.26, 5.29, 25.61], [2.11, 7.76, 26.46], [1.96, 2.25, 26.4], [1.97, 2.52, 39.57], [8.47, 1.13, 39.01], [5.23, 1.12, 39.01], [9.32, 3.79, 39.24], [4.38, 3.79, 39.24], [1.97, 5.25, 38.3], [6.85, 3.68, 37.78], [3.45, 2.35, 36.86], [0.49, 2.35, 36.86], [4.41, 5.02, 36.86], [9.28, 5.02, 36.86], [6.85, 1.08, 36.25], [1.97, 4.99, 35.26], [8.33, 3.69, 34.6], [5.36, 3.68, 34.61], [9.28, 0.99, 34.61], [4.41, 0.99, 34.61], [1.97, 2.4, 33.91], [6.85, 0.89, 33.05], [3.45, 4.99, 32.35], [0.48, 4.99, 32.35], [4.4, 2.3, 32.35], [9.29, 2.3, 32.35], [6.86, 3.69, 31.66], [1.99, 2.23, 30.75], [8.32, 0.93, 30.09], [5.37, 0.95, 30.06], [9.27, 3.66, 30.08], [4.44, 3.64, 30.09], [2.0, 5.0, 29.4], [6.86, 3.38, 28.53], [3.5, 2.26, 27.84], [0.52, 2.15, 28.03], [4.46, 4.99, 27.74], [9.38, 4.92, 27.7], [6.63, 0.8, 26.98], [1.97, 7.92, 39.57], [8.47, 6.52, 39.01], [5.23, 6.52, 39.01], [9.32, 9.18, 39.24], [4.38, 9.18, 39.24], [1.97, 10.64, 38.3], [6.85, 9.08, 37.78], [3.45, 7.74, 36.86], [0.49, 7.74, 36.86], [4.41, 10.42, 36.86], [9.28, 10.42, 36.86], [6.85, 6.47, 36.25], [1.97, 10.38, 35.26], [8.33, 9.08, 34.6], [5.36, 9.08, 34.61], [9.28, 6.39, 34.61], [4.41, 6.38, 34.61], [1.97, 7.79, 33.91], [6.85, 6.29, 33.05], [3.45, 10.39, 32.35], [0.48, 10.38, 32.35], [4.4, 7.69, 32.35], [9.29, 7.69, 32.35], [6.86, 9.1, 31.65], [1.94, 7.62, 30.74], [8.36, 6.33, 30.07], [5.4, 6.33, 30.12], [9.25, 9.04, 30.05], [4.43, 9.06, 30.12], [1.93, 10.4, 29.44], [6.84, 8.82, 28.54], [3.46, 7.58, 28.02], [0.44, 7.65, 27.8], [4.35, 10.31, 27.81], [9.17, 10.42, 27.67], [6.9, 6.14, 27.37]], "largest_force_eV_per_A": 0.076}, "notes_on_the_results": {"warnings": ["Sr₃SiO₅'s bare levels, and so the dipole, are those of its partly filled plane, and may be far from a real surface's. So may the line-up, where the crystals hardly bond."]}, "run_times": ["structure search with the learned potential PET-MAD and D3 (216 atoms): 720 s on 16 vCPUs (Intel Xeon).", "r²SCAN+rVV10 potentials and edges of a bulk crystal in our DFT code (36 atoms): 10 s on 16 vCPUs (AMD EPYC).", "HSE06 band edges of a bulk crystal in our DFT code (36 atoms): 8 s on 60 vCPUs (AMD EPYC).", "r²SCAN+rVV10 relaxation of a slab in our DFT code, 6 runs (72 to 216 atoms): 135 to 2,630 s each on 16 vCPUs (AMD EPYC, Intel Xeon).", "r²SCAN+rVV10 single point of a slab in our DFT code, 2 runs (216 atoms): 734 to 1,122 s each on 60 vCPUs (Intel Xeon).", "r²SCAN+rVV10 single point of a slab in our DFT code, 4 runs (72 to 144 atoms): 210 to 314 s each on 16 vCPUs (AMD EPYC, Intel Xeon).", "r²SCAN+rVV10 relaxation of a slab in our DFT code, 2 runs (216 atoms): 2,707 to 4,052 s each on 16 vCPUs (AMD EPYC).", "r²SCAN+rVV10 single point of a slab in our DFT code (216 atoms): 5,390 s on 60 vCPUs (Intel Xeon)."]}